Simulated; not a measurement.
{"subject": "Diffusion of Mo along the (11-22)[1-100] symmetric tilt boundary of Ru (hcp)", "series": ["Solutes and the host's own atoms diffusing along the (11-22)[1-100] symmetric tilt boundary of Ru (hcp), in which the moving element changes", "Diffusion of Mo along grain boundaries of Ru (hcp), in which the boundary changes", "Diffusion of Mo along the (11-22)[1-100] symmetric tilt boundary of metals, in which the host changes"], "method": "Plane-wave PAW r²SCAN, at a cutoff of 450 eV, with no spin–orbit coupling, zero-point energy, tunnelling or entropy. The periodic cell has 176 sites and one defect, 10.1 Å from its images. Its size is fixed, as are the atoms at its second boundary, 12.7 Å away. The perfect crystal's cell has 96 sites, and meshes that are about as dense. A learned potential proposed the defect's forms and the hops between them, some of several atoms at once, within about 4.5 Å of the boundary. An optimiser of ours then relaxed on r²SCAN's forces the forms that might be lowest, and the forms and saddles of the lowest routes, aiming at 0.03 eV/Å, on 4 k-points and with a Gaussian smearing of 0.25 eV. Those runs had no spin. It passed by those of the host's hops that the potential, corrected by the case's DFT results, put about 0.3 eV or more under their route's top. Hops in which atoms pass from site to site in a ring round the cell were left out. Each relaxed hop was traced from end to end, in steps that move no atom by more than about 1 Å, so a short one may have no points but its ends and its top. No frequencies were calculated. Each energy is a single point on 25 k-points, with a search for lower electronic states, extrapolated from a smearing of 0.15 eV. There the program solves a few k-points and interpolates to the rest, and the search's trials take a coarser mesh. The other methods are such single points on r²SCAN's deciding structures, on 25 k-points, scaled to their own volume of Ru: PBEsol (360 eV, lengths × 0.9954) and RPBE (360 eV, lengths × 1.0116). Lengths, charges and moments are r²SCAN's. A route is a chain of hops that carries Mo on without end, at least partly along the named direction, and its migration barrier is its highest point over that defect's lowest form. A guest and its vacancy or extra atom travel together, within about half the cell's width, so routes on which they part are left out. Each activation energy counts from the lowest state in its own cell, so where the boundary binds the mover it can have a higher one than the crystal and still carry more. An activation energy adds the cost of forming that defect from the lowest state of Mo in the same cell, with the host's atoms taken from or given to the perfect crystal.", "known_errors": "In random cases without a gap, a second search, twice as hard and on another potential, changed the easiest direction's value by 0.03 eV on average (2% of the mean value), and by over 0.1 eV in 4 of 32, and the other direction's by 0.02 eV on average (1% of the mean value), and by over 0.1 eV in 3 of 32. In tests, mostly of metals' grain boundaries, a new search in a cell of about twice the area changed the easiest direction's value by 0.15 eV on average (8% of the mean value), and by over 0.1 eV in 7 of 12, and the other direction's by 0.13 eV on average (6% of the mean value), and by over 0.1 eV in 3 of 11. One ordered boundary or interface at 0 K isn't a real one, which is more disordered and has many routes.", "lab_check": "This sort missed its lab check, of activation energies in metals. Differences between guests in one metal were off by 0.41 eV, or 148% of their measured size. Differences between metals' self-diffusion were off by 0.50 eV, or 54% of their measured size. Most guests' measurements are of the triple product, which includes segregation, and were compared with the route's top over the guest in the perfect crystal. The median of three of our higher-energy boundaries stood for a polycrystal. Each was taken in its easiest direction, though a real polycrystal needs the harder ones too.", "clean_boundary": {"method": "r²SCAN", "crystal": "hcp", "disorientation_deg": 64.8, "energy_J_m2": 0.768, "excess_volume_A": 0.13, "work_of_separation_J_m2": 6.07, "roomiest_hole_radius_A": 2.03, "roomiest_hole_radius_in_the_bulk_A": 1.89, "repeat_in_coincidence_cells": 1, "found_by": "A search of 2,347 trials on interatomic potentials, ranked by the learned PET-MAD, varied the grains' slide, the boundary's number of atoms and its repeat, at the crystal's composition. r²SCAN relaxed the lowest candidates, and this is the lowest of those that ended soundly, or the simplest that ties with it."}, "in_the_perfect_crystal": [{"defect": "Mo on a site", "searched": {"PET-MAD": {"starts": 5, "forms": 1}, "r²SCAN": {"forms": 1}}, "forms": [{"form": "A", "Mo": {"neighbours_A": {"Ru": [2.65, 2.65, 2.65, 2.65, 2.65, 2.65, 2.72, 2.72, 2.72, 2.72, 2.72, 2.72]}, "next_atom_beyond_those_A": 3.78, "Voronoi_volume_A3": 13.7, "from_the_nearest_Ru_site_A": 0.0, "Bader_charge_e": 0.85}, "over_the_lowest_form_eV": {"r²SCAN": 0.0}}], "lowest_form_over_the_lowest_state_of_Mo_here_eV": {"r²SCAN": 0.0, "PBEsol": 0.0, "RPBE": 0.0}}, {"defect": "Mo in place of Ru, with one Ru vacancy", "searched": {"PET-MAD": {"starts": 40, "forms": 15, "paths": 56}, "r²SCAN": {"forms": 11, "paths": 4, "further_tops_looked_at": 10}}, "forms": [{"form": "A", "Mo": {"neighbours_A": {"Ru": [2.64, 2.65, 2.65, 2.66, 2.67, 2.68, 2.69, 2.71, 2.71, 2.72, 2.73, 2.73]}, "next_atom_beyond_those_A": 3.76, "Voronoi_volume_A3": 13.7, "from_the_nearest_Ru_site_A": 0.03, "Bader_charge_e": 0.86}, "emptiest_Ru_site_before_it_was_emptied": {"neighbours_A": {"Ru": [2.64, 2.64, 2.64, 2.64, 2.64, 2.64, 2.7, 2.7, 2.7, 2.7, 2.7, 2.7]}, "next_atom_beyond_those_A": 3.78, "Voronoi_volume_A3": 13.5}, "nearest_atom_to_that_site_now_A": 2.59, "Mo_to_that_A": 5.02, "over_the_lowest_form_eV": {"r²SCAN": 0.0}}, {"form": "B", "Mo": {"neighbours_A": {"Ru": [2.65, 2.65, 2.65, 2.65, 2.65, 2.65, 2.72, 2.72, 2.72, 2.72, 2.74, 2.74]}, "next_atom_beyond_those_A": 3.77, "Voronoi_volume_A3": 13.7, "from_the_nearest_Ru_site_A": 0.0, "Bader_charge_e": 0.87}, "emptiest_Ru_site_before_it_was_emptied": {"neighbours_A": {"Ru": [2.64, 2.64, 2.64, 2.64, 2.64, 2.64, 2.7, 2.7, 2.7, 2.7, 2.7, 2.7]}, "next_atom_beyond_those_A": 3.78, "Voronoi_volume_A3": 13.5}, "nearest_atom_to_that_site_now_A": 2.61, "Mo_to_that_A": 5.41, "over_the_lowest_form_eV": {"r²SCAN": 0.0}}, {"form": "C", "Mo": {"neighbours_A": {"Ru": [2.62, 2.62, 2.63, 2.63, 2.68, 2.69, 2.69, 2.72, 2.72, 2.78, 2.78]}, "next_atom_beyond_those_A": 3.71, "Voronoi_volume_A3": 14.9, "from_the_nearest_Ru_site_A": 0.09, "Bader_charge_e": 0.83}, "emptiest_Ru_site_before_it_was_emptied": {"neighbours_A": {"Ru": [2.64, 2.64, 2.64, 2.64, 2.64, 2.64, 2.7, 2.7, 2.7, 2.7, 2.7, 2.7]}, "next_atom_beyond_those_A": 3.78, "Voronoi_volume_A3": 13.5}, "nearest_atom_to_that_site_now_A": 2.55, "Mo_to_that_A": 2.55, "over_the_lowest_form_eV": {"r²SCAN": 0.02}}, {"form": "D", "Mo": {"neighbours_A": {"Ru": [2.65, 2.65, 2.65, 2.65, 2.65, 2.65, 2.71, 2.72, 2.72, 2.72, 2.72, 2.76]}, "next_atom_beyond_those_A": 3.77, "Voronoi_volume_A3": 13.7, "from_the_nearest_Ru_site_A": 0.01, "Bader_charge_e": 0.85}, "emptiest_Ru_site_before_it_was_emptied": {"neighbours_A": {"Ru": [2.64, 2.64, 2.64, 2.64, 2.64, 2.64, 2.7, 2.7, 2.7, 2.7, 2.7, 2.7]}, "next_atom_beyond_those_A": 3.78, "Voronoi_volume_A3": 13.5}, "nearest_atom_to_that_site_now_A": 2.6, "Mo_to_that_A": 4.65, "over_the_lowest_form_eV": {"r²SCAN": 0.07}}, {"form": "E", "Mo": {"neighbours_A": {"Ru": [2.65, 2.65, 2.65, 2.65, 2.65, 2.65, 2.72, 2.72, 2.72, 2.72, 2.73, 2.73]}, "next_atom_beyond_those_A": 3.78, "Voronoi_volume_A3": 13.7, "from_the_nearest_Ru_site_A": 0.0, "Bader_charge_e": 0.85}, "emptiest_Ru_site_before_it_was_emptied": {"neighbours_A": {"Ru": [2.64, 2.64, 2.64, 2.64, 2.64, 2.64, 2.7, 2.7, 2.7, 2.7, 2.7, 2.7]}, "next_atom_beyond_those_A": 3.78, "Voronoi_volume_A3": 13.5}, "nearest_atom_to_that_site_now_A": 2.61, "Mo_to_that_A": 6.02, "over_the_lowest_form_eV": {"r²SCAN": 0.08}}], "lowest_form_over_the_lowest_state_of_Mo_here_eV": {"r²SCAN": 2.81, "PBEsol": 3.04, "RPBE": 2.65}, "main_hops": [{"hop": 1, "between_forms": ["C", "C"], "atoms_that_move_A": [["Mo", 2.46]], "Mo_at_the_top": {"neighbours_A": {"Ru": [2.44, 2.45, 2.45, 2.45]}, "next_atom_beyond_those_A": 2.99, "Voronoi_volume_A3": 17.3, "Bader_charge_e": 0.84}, "top_over_its_two_ends_eV": {"r²SCAN": [1.59, 1.59]}, "top_over_the_lowest_form_eV": {"r²SCAN": 1.61}}, {"hop": 2, "between_forms": ["C", "D"], "atoms_that_move_A": [["Ru", 2.67]], "Ru_at_the_top": {"neighbours_A": {"Ru": [2.39, 2.44, 2.44, 2.54, 2.8, 2.81, 2.84, 2.84]}, "next_atom_beyond_those_A": 3.45, "Voronoi_volume_A3": 16.7, "Bader_charge_e": 0.08}, "top_over_its_two_ends_eV": {"r²SCAN": [2.31, 2.27]}, "top_over_the_lowest_form_eV": {"r²SCAN": 2.34}}, {"hop": 3, "between_forms": ["E", "B"], "atoms_that_move_A": [["Ru", 2.58]], "Ru_at_the_top": {"neighbours_A": {"Ru": [2.45, 2.45, 2.45, 2.45]}, "next_atom_beyond_those_A": 2.94, "Voronoi_volume_A3": 17.2, "Bader_charge_e": 0.08}, "top_over_its_two_ends_eV": {"r²SCAN": [2.3, 2.37]}, "top_over_the_lowest_form_eV": {"r²SCAN": 2.37}}, {"hop": 4, "between_forms": ["E", "D"], "atoms_that_move_A": [["Ru", 2.68]], "Ru_at_the_top": {"neighbours_A": {"Ru": [2.39, 2.44, 2.44, 2.55, 2.79, 2.81, 2.81, 2.82]}, "next_atom_beyond_those_A": 3.47, "Voronoi_volume_A3": 16.7, "Bader_charge_e": 0.09}, "top_over_its_two_ends_eV": {"r²SCAN": [2.37, 2.38]}, "top_over_the_lowest_form_eV": {"r²SCAN": 2.45}}], "lowest_route_in_any_direction": {"hops_in_a_repeat": 14, "repeat_A": 4.26, "highest_hop": 4, "migration_barrier_eV": {"r²SCAN": 2.45, "PBEsol": 2.52, "RPBE": 2.25}}}, {"defect": "Mo as an interstitial, or on a site beside an interstitial Ru atom", "not_calculated": "The learned potential put this defect's forms, and any routes that it found, over 1 eV above another's."}], "at_the_boundary": [{"defect": "Mo on a site", "searched": {"PET-MAD": {"starts": 20, "forms": 4}, "r²SCAN": {"forms": 4}}, "forms": [{"form": "A", "Mo": {"height_A": 0.0, "neighbours_A": {"Ru": [2.66, 2.68, 2.68, 2.69, 2.69, 2.69, 2.74, 2.75, 2.75, 2.75, 2.78, 2.78]}, "next_atom_beyond_those_A": 3.8, "Voronoi_volume_A3": 14.4, "from_the_nearest_Ru_site_A": 0.01, "Bader_charge_e": 0.84}, "over_the_lowest_form_eV": {"r²SCAN": 0.0}}, {"form": "B", "Mo": {"height_A": 1.22, "neighbours_A": {"Ru": [2.48, 2.64, 2.65, 2.65, 2.68, 2.68, 2.69, 2.71, 2.71, 2.72, 2.8]}, "next_atom_beyond_those_A": 3.59, "Voronoi_volume_A3": 14.1, "from_the_nearest_Ru_site_A": 0.04, "Bader_charge_e": 0.84}, "over_the_lowest_form_eV": {"r²SCAN": 0.06}}, {"form": "C", "Mo": {"height_A": 2.32, "neighbours_A": {"Ru": [2.62, 2.66, 2.66, 2.66, 2.67, 2.69, 2.69, 2.7, 2.72, 2.73, 2.74, 2.76]}, "next_atom_beyond_those_A": 3.74, "Voronoi_volume_A3": 13.8, "from_the_nearest_Ru_site_A": 0.01, "Bader_charge_e": 0.84}, "over_the_lowest_form_eV": {"r²SCAN": 0.07}}], "lowest_form_over_the_lowest_state_of_Mo_here_eV": {"r²SCAN": 0.0, "PBEsol": 0.0, "RPBE": 0.0}}, {"defect": "Mo in place of Ru, with one Ru vacancy", "searched": {"PET-MAD": {"starts": 164, "forms": 134, "paths": 420}, "r²SCAN": {"forms": 27, "paths": 14, "further_tops_looked_at": 9}}, "forms": [{"form": "A", "Mo": {"height_A": 1.19, "neighbours_A": {"Ru": [2.46, 2.62, 2.62, 2.64, 2.69, 2.71, 2.75, 2.77, 2.78, 2.8]}, "next_atom_beyond_those_A": 3.42, "Voronoi_volume_A3": 15.5, "from_the_nearest_Ru_site_A": 0.13, "Bader_charge_e": 0.83}, "emptiest_Ru_site_before_it_was_emptied": {"height_A": 1.25, "neighbours_A": {"Ru": [2.5, 2.61, 2.63, 2.65, 2.65, 2.67, 2.67, 2.67, 2.68, 2.75, 2.76]}, "next_atom_beyond_those_A": 3.64, "Voronoi_volume_A3": 13.8}, "nearest_atom_to_that_site_now_A": 2.36, "Mo_to_that_A": 2.54, "over_the_lowest_form_eV": {"r²SCAN": 0.0}}, {"form": "B", "Mo": {"height_A": 0.98, "neighbours_A": {"Ru": [2.58, 2.6, 2.63, 2.7, 2.73, 2.74, 2.76, 2.79, 2.83, 2.87]}, "next_atom_beyond_those_A": 3.33, "Voronoi_volume_A3": 16.5, "from_the_nearest_Ru_site_A": 0.28, "Bader_charge_e": 0.85}, "emptiest_Ru_site_before_it_was_emptied": {"height_A": 1.25, "neighbours_A": {"Ru": [2.5, 2.61, 2.63, 2.65, 2.65, 2.67, 2.67, 2.67, 2.68, 2.75, 2.76]}, "next_atom_beyond_those_A": 3.64, "Voronoi_volume_A3": 13.8}, "nearest_atom_to_that_site_now_A": 2.23, "Mo_to_that_A": 2.23, "over_the_lowest_form_eV": {"r²SCAN": 0.02}}, {"form": "C", "Mo": {"height_A": 0.01, "neighbours_A": {"Ru": [2.67, 2.67, 2.67, 2.68, 2.69, 2.73, 2.73, 2.74, 2.75, 2.76, 2.77, 2.8]}, "next_atom_beyond_those_A": 3.8, "Voronoi_volume_A3": 14.5, "from_the_nearest_Ru_site_A": 0.02, "Bader_charge_e": 0.85}, "emptiest_Ru_site_before_it_was_emptied": {"height_A": 1.25, "neighbours_A": {"Ru": [2.5, 2.61, 2.63, 2.65, 2.65, 2.67, 2.67, 2.67, 2.68, 2.75, 2.76]}, "next_atom_beyond_those_A": 3.64, "Voronoi_volume_A3": 13.8}, "nearest_atom_to_that_site_now_A": 2.36, "Mo_to_that_A": 5.05, "over_the_lowest_form_eV": {"r²SCAN": 0.02}}, {"form": "D", "Mo": {"height_A": 1.22, "neighbours_A": {"Ru": [2.48, 2.63, 2.64, 2.66, 2.69, 2.69, 2.7, 2.71, 2.72, 2.72, 2.79]}, "next_atom_beyond_those_A": 3.59, "Voronoi_volume_A3": 14.1, "from_the_nearest_Ru_site_A": 0.05, "Bader_charge_e": 0.87}, "emptiest_Ru_site_before_it_was_emptied": {"height_A": 1.25, "neighbours_A": {"Ru": [2.5, 2.61, 2.63, 2.65, 2.65, 2.67, 2.67, 2.67, 2.68, 2.75, 2.76]}, "next_atom_beyond_those_A": 3.64, "Voronoi_volume_A3": 13.8}, "nearest_atom_to_that_site_now_A": 2.36, "Mo_to_that_A": 5.05, "over_the_lowest_form_eV": {"r²SCAN": 0.04}}, {"form": "E", "Mo": {"height_A": 1.24, "neighbours_A": {"Ru": [2.5, 2.6, 2.61, 2.65, 2.67, 2.68, 2.72, 2.72, 2.73, 2.86]}, "next_atom_beyond_those_A": 3.45, "Voronoi_volume_A3": 15.4, "from_the_nearest_Ru_site_A": 0.11, "Bader_charge_e": 0.84}, "emptiest_Ru_site_before_it_was_emptied": {"height_A": 1.25, "neighbours_A": {"Ru": [2.5, 2.61, 2.63, 2.65, 2.65, 2.67, 2.67, 2.67, 2.68, 2.75, 2.76]}, "next_atom_beyond_those_A": 3.64, "Voronoi_volume_A3": 13.8}, "nearest_atom_to_that_site_now_A": 2.35, "Mo_to_that_A": 2.55, "over_the_lowest_form_eV": {"r²SCAN": 0.07}}, {"form": "F", "Mo": {"height_A": 1.22, "neighbours_A": {"Ru": [2.49, 2.63, 2.64, 2.65, 2.67, 2.67, 2.67, 2.69, 2.71, 2.74, 2.78]}, "next_atom_beyond_those_A": 3.62, "Voronoi_volume_A3": 14.0, "from_the_nearest_Ru_site_A": 0.03, "Bader_charge_e": 0.82}, "emptiest_Ru_site_before_it_was_emptied": {"height_A": 1.25, "neighbours_A": {"Ru": [2.5, 2.61, 2.63, 2.65, 2.65, 2.67, 2.67, 2.67, 2.68, 2.75, 2.76]}, "next_atom_beyond_those_A": 3.64, "Voronoi_volume_A3": 13.8}, "nearest_atom_to_that_site_now_A": 2.36, "Mo_to_that_A": 3.62, "over_the_lowest_form_eV": {"r²SCAN": 0.27}}, {"form": "G", "Mo": {"height_A": 0.0, "neighbours_A": {"Ru": [2.65, 2.65, 2.65, 2.66, 2.71, 2.74, 2.75, 2.79, 2.79, 2.8, 2.8]}, "next_atom_beyond_those_A": 3.74, "Voronoi_volume_A3": 16.0, "from_the_nearest_Ru_site_A": 0.09, "Bader_charge_e": 0.84}, "emptiest_Ru_site_before_it_was_emptied": {"height_A": 0.0, "neighbours_A": {"Ru": [2.65, 2.65, 2.67, 2.67, 2.69, 2.69, 2.73, 2.73, 2.75, 2.75, 2.76, 2.76]}, "next_atom_beyond_those_A": 3.81, "Voronoi_volume_A3": 14.2}, "nearest_atom_to_that_site_now_A": 2.57, "Mo_to_that_A": 2.57, "over_the_lowest_form_eV": {"r²SCAN": 0.3}}, {"form": "H", "Mo": {"height_A": 0.0, "neighbours_A": {"Ru": [2.69, 2.69, 2.71, 2.71, 2.72, 2.72, 2.73, 2.73, 2.73, 2.74, 2.76]}, "next_atom_beyond_those_A": 3.72, "Voronoi_volume_A3": 15.8, "from_the_nearest_Ru_site_A": 0.09, "Bader_charge_e": 0.82}, "emptiest_Ru_site_before_it_was_emptied": {"height_A": 0.0, "neighbours_A": {"Ru": [2.65, 2.65, 2.67, 2.67, 2.69, 2.69, 2.73, 2.73, 2.75, 2.75, 2.76, 2.76]}, "next_atom_beyond_those_A": 3.81, "Voronoi_volume_A3": 14.2}, "nearest_atom_to_that_site_now_A": 2.57, "Mo_to_that_A": 2.57, "over_the_lowest_form_eV": {"r²SCAN": 0.34}}, {"form": "I", "Mo": {"height_A": 1.21, "neighbours_A": {"Ru": [2.47, 2.64, 2.64, 2.65, 2.67, 2.68, 2.68, 2.72, 2.73, 2.75, 2.8]}, "next_atom_beyond_those_A": 3.58, "Voronoi_volume_A3": 14.1, "from_the_nearest_Ru_site_A": 0.06, "Bader_charge_e": 0.85}, "emptiest_Ru_site_before_it_was_emptied": {"height_A": 0.0, "neighbours_A": {"Ru": [2.65, 2.65, 2.67, 2.67, 2.69, 2.69, 2.73, 2.73, 2.75, 2.75, 2.76, 2.76]}, "next_atom_beyond_those_A": 3.81, "Voronoi_volume_A3": 14.2}, "nearest_atom_to_that_site_now_A": 2.58, "Mo_to_that_A": 4.66, "over_the_lowest_form_eV": {"r²SCAN": 0.48}}, {"form": "J", "Mo": {"height_A": 1.18, "neighbours_A": {"Ru": [2.45, 2.65, 2.65, 2.65, 2.67, 2.68, 2.7, 2.73, 2.75, 2.82]}, "next_atom_beyond_those_A": 3.55, "Voronoi_volume_A3": 15.5, "from_the_nearest_Ru_site_A": 0.1, "Bader_charge_e": 0.82}, "emptiest_Ru_site_before_it_was_emptied": {"height_A": 0.0, "neighbours_A": {"Ru": [2.65, 2.65, 2.67, 2.67, 2.69, 2.69, 2.73, 2.73, 2.75, 2.75, 2.76, 2.76]}, "next_atom_beyond_those_A": 3.81, "Voronoi_volume_A3": 14.2}, "nearest_atom_to_that_site_now_A": 2.58, "Mo_to_that_A": 2.66, "over_the_lowest_form_eV": {"r²SCAN": 0.55}}], "lowest_form_over_the_lowest_state_of_Mo_here_eV": {"r²SCAN": 2.22, "PBEsol": 2.42, "RPBE": 2.1}, "main_hops": [{"hop": 1, "between_forms": ["A", "E"], "atoms_that_move_A": [["Mo", 2.44]], "Mo_at_the_top": {"height_A": 1.05, "neighbours_A": {"Ru": [2.44, 2.5, 2.53, 2.57, 2.57, 2.82, 2.91]}, "next_atom_beyond_those_A": 3.1, "Voronoi_volume_A3": 16.9, "Bader_charge_e": 0.86}, "top_over_its_two_ends_eV": {"r²SCAN": [0.86, 0.79]}, "top_over_the_lowest_form_eV": {"r²SCAN": 0.86}}, {"hop": 2, "between_forms": ["B", "F"], "atoms_that_move_A": [["Ru", 2.54]], "Ru_at_the_top": {"height_A": 1.05, "neighbours_A": {"Ru": [2.45, 2.54, 2.55, 2.63, 2.72, 2.96, 3.02], "Mo": [2.49]}, "next_atom_beyond_those_A": 3.15, "Voronoi_volume_A3": 16.7, "Bader_charge_e": -0.04}, "top_over_its_two_ends_eV": {"r²SCAN": [1.36, 1.11]}, "top_over_the_lowest_form_eV": {"r²SCAN": 1.38}}, {"hop": 3, "between_forms": ["G", "H"], "atoms_that_move_A": [["Mo", 2.48]], "Mo_at_the_top": {"height_A": 0.0, "neighbours_A": {"Ru": [2.47, 2.48, 2.72, 2.72, 2.73, 2.73, 2.73, 2.74]}, "next_atom_beyond_those_A": 3.47, "Voronoi_volume_A3": 17.7, "Bader_charge_e": 0.83}, "top_over_its_two_ends_eV": {"r²SCAN": [1.32, 1.29]}, "top_over_the_lowest_form_eV": {"r²SCAN": 1.62}}, {"hop": 4, "between_forms": ["I", "J"], "atoms_that_move_A": [["Ru", 2.56]], "Ru_at_the_top": {"height_A": 0.0, "neighbours_A": {"Ru": [2.49, 2.49, 2.65, 2.67, 2.67, 2.68, 2.73, 2.75]}, "next_atom_beyond_those_A": 3.5, "Voronoi_volume_A3": 17.5, "Bader_charge_e": 0.06, "moment_muB": 0.59}, "top_over_its_two_ends_eV": {"r²SCAN": [1.57, 1.51]}, "top_over_the_lowest_form_eV": {"r²SCAN": 2.05}}], "lowest_route_along_[1-100]": {"hops_in_a_repeat": 23, "repeat_A": {"[1-100]": 4.69, "[11-2-3]": 0.0}, "highest_hop": 4, "migration_barrier_eV": {"r²SCAN": 2.05, "PBEsol": 2.15, "RPBE": 1.9}}, "lowest_route_along_[11-2-3]": {"hops_in_a_repeat": 10, "repeat_A": {"[1-100]": 0.0, "[11-2-3]": 5.05}, "highest_hop": 2, "migration_barrier_eV": {"r²SCAN": 1.38, "PBEsol": 1.39, "RPBE": 1.25}}}, {"defect": "Mo as an interstitial, or on a site beside an interstitial Ru atom", "not_calculated": "The learned potential put this defect's forms, and any routes that it found, over 1 eV above another's."}], "result": {"in the perfect crystal": {"carried_in_r²SCAN_by": "Mo in place of Ru, with one Ru vacancy", "activation_energy_eV": {"r²SCAN": 5.26, "PBEsol": 5.55, "RPBE": 4.9}}, "along [1-100]": {"carried_in_r²SCAN_by": "Mo in place of Ru, with one Ru vacancy", "activation_energy_eV": {"r²SCAN": 4.27, "PBEsol": 4.57, "RPBE": 4.01}}, "along [11-2-3]": {"carried_in_r²SCAN_by": "Mo in place of Ru, with one Ru vacancy", "activation_energy_eV": {"r²SCAN": 3.6, "PBEsol": 3.81, "RPBE": 3.35}}, "segregation_energy_eV_negative_if_bound": {"r²SCAN": -0.15, "PBEsol": -0.17, "RPBE": -0.14}, "easiest_top_over_the_lowest_state_in_the_perfect_crystal_eV": {"r²SCAN": 3.44, "PBEsol": 3.65, "RPBE": 3.21}, "easiest_direction_less_the_perfect_crystal_eV": {"r²SCAN": -1.66, "PBEsol": -1.74, "RPBE": -1.54}, "agreement": "The methods agree on the sign. In r²SCAN, PBEsol and RPBE the activation energy is lower along the boundary. They span 0.20 eV, or 11% of the largest.", "with_the_segregation_energy_counted": {"about": "That difference plus the segregation energy is the change in the activation energy of the flux of Mo, while it's dilute and in equilibrium with the perfect crystal. A strongly bound one soon fills its sites, and then gains less.", "easiest_direction_less_the_perfect_crystal_eV": {"r²SCAN": -1.82, "PBEsol": -1.91, "RPBE": -1.68}, "agreement": "The methods agree on the sign. In r²SCAN, PBEsol and RPBE that flux has a lower activation energy along the boundary. They span 0.23 eV, or 12% of the largest."}, "log10_rates": {"about": "The common logarithm of (kT/h) exp(−E/kT), per second, with that activation energy as E. The prefactor is assumed, and entropies and correlation are left out, so it may be off by a few powers of ten.", "at_100_C": {"easiest direction": {"r²SCAN": -35.7, "PBEsol": -38.6, "RPBE": -32.4, "spread": 6.2}, "perfect crystal": {"r²SCAN": -58.2, "PBEsol": -62.1, "RPBE": -53.3, "spread": 8.8}}, "at_400_C": {"easiest direction": {"r²SCAN": -13.8, "PBEsol": -15.4, "RPBE": -11.9, "spread": 3.5}, "perfect crystal": {"r²SCAN": -26.2, "PBEsol": -28.4, "RPBE": -23.5, "spread": 4.9}}}}, "structures": {"of": "Mo in place of Ru, with one Ru vacancy, at the boundary, relaxed in r²SCAN", "cell_A": [[9.3673, 5.0477, 0.0], [0.0, 10.0955, 0.0], [0.0, 0.0, 25.3809]], "boundary_at_z_A": 12.69, "symbols": "Ru Ru Ru Ru Ru Ru Ru Ru Ru Ru Ru Ru Ru Ru Ru Ru Ru Ru Ru Ru Ru Ru Ru Ru Ru Ru Ru Ru Ru Ru Ru Ru Ru Ru Ru Ru Ru Ru Ru Ru Ru Ru Ru Ru Ru Ru Ru Ru Ru Ru Ru Ru Ru Ru Ru Ru Ru Ru Ru Ru Ru Ru Ru Ru Ru Ru Ru Ru Ru Ru Ru Ru Ru Ru Ru Ru Ru Ru Ru Ru Ru Ru Ru Ru Ru Ru Ru Ru Ru Ru Ru Ru Ru Ru Ru Ru Ru Ru Ru Ru Ru Ru Ru Ru Ru Ru Ru Ru Ru Ru Ru Ru Ru Ru Ru Ru Ru Ru Ru Ru Ru Ru Ru Ru Ru Ru Ru Ru Ru Ru Ru Ru Ru Ru Ru Ru Ru Ru Ru Ru Ru Ru Ru Ru Ru Ru Ru Ru Ru Ru Ru Ru Ru Ru Ru Ru Ru Ru Ru Ru Ru Ru Ru Ru Ru Ru Ru Ru Ru Ru Ru Ru Ru Ru Mo", "lowest_form_A": [[0.76, 2.33, 0.0], [1.58, 4.86, 0.0], [3.11, 3.06, 1.25], [3.92, 0.54, 1.25], [3.11, 3.06, 24.13], [3.92, 0.54, 24.13], [0.76, 7.38, 0.0], [1.58, 9.9, 0.0], [3.11, 8.11, 1.25], [3.92, 5.59, 1.25], [3.11, 8.11, 24.13], [3.92, 5.59, 24.13], [5.45, 7.38, 0.0], [6.26, 9.9, 0.0], [7.79, 8.11, 1.25], [8.6, 5.59, 1.25], [7.79, 8.11, 24.13], [8.6, 5.59, 24.13], [5.45, 12.43, 0.0], [6.26, 14.95, 0.0], [7.79, 13.16, 1.25], [8.6, 10.64, 1.25], [7.79, 13.16, 24.13], [8.6, 10.64, 24.13], [1.58, 1.25, 2.33], [0.76, 3.77, 2.33], [3.9, 1.97, 3.51], [3.12, 4.5, 3.51], [1.56, 2.69, 4.63], [0.78, 0.17, 4.63], [3.9, 3.43, 5.79], [3.12, 0.9, 5.79], [0.78, 1.62, 6.94], [1.57, 4.15, 6.9], [3.12, 2.35, 8.08], [3.9, 4.88, 8.06], [0.77, 3.08, 9.19], [1.57, 0.55, 9.19], [3.9, 1.26, 10.36], [3.12, 3.8, 10.36], [3.95, 2.72, 12.7], [3.11, 0.2, 12.68], [1.6, 2.0, 13.96], [0.8, 4.5, 13.8], [3.14, 3.8, 15.02], [3.93, 1.27, 15.01], [0.78, 3.09, 16.16], [1.57, 0.55, 16.2], [3.13, 2.36, 17.31], [3.91, 4.88, 17.31], [0.78, 1.63, 18.47], [1.57, 4.14, 18.46], [3.91, 3.43, 19.59], [3.13, 0.91, 19.59], [1.57, 2.69, 20.75], [0.78, 0.17, 20.75], [3.91, 1.97, 21.87], [3.12, 4.5, 21.87], [0.76, 3.77, 23.05], [1.58, 1.25, 23.06], [1.58, 6.3, 2.32], [0.76, 8.82, 2.33], [3.9, 7.02, 3.51], [3.12, 9.54, 3.51], [1.56, 7.74, 4.63], [0.78, 5.21, 4.63], [3.9, 8.47, 5.79], [3.12, 5.95, 5.79], [0.78, 6.66, 6.92], [1.56, 9.19, 6.92], [3.11, 7.39, 8.07], [3.9, 9.91, 8.08], [0.77, 8.12, 9.2], [1.54, 5.59, 9.23], [3.91, 6.32, 10.37], [3.08, 8.83, 10.39], [1.55, 6.98, 11.43], [0.78, 9.57, 11.43], [3.93, 7.76, 12.71], [3.1, 5.22, 12.7], [1.59, 7.03, 13.93], [0.78, 9.56, 13.93], [3.12, 8.85, 15.01], [3.94, 6.33, 15.01], [0.78, 8.12, 16.18], [1.56, 5.59, 16.15], [3.12, 7.39, 17.3], [3.91, 9.93, 17.31], [0.79, 6.66, 18.46], [1.57, 9.19, 18.46], [3.91, 8.48, 19.59], [3.13, 5.95, 19.59], [1.56, 7.74, 20.75], [0.79, 5.22, 20.75], [3.91, 7.02, 21.87], [3.12, 9.54, 21.87], [0.76, 8.82, 23.05], [1.58, 6.3, 23.06], [6.26, 6.3, 2.32], [5.44, 8.82, 2.33], [8.59, 7.02, 3.51], [7.8, 9.54, 3.51], [6.24, 7.74, 4.63], [5.46, 5.22, 4.63], [8.59, 8.48, 5.78], [7.8, 5.95, 5.79], [5.46, 6.66, 6.91], [6.24, 9.19, 6.91], [7.8, 7.4, 8.06], [8.58, 9.92, 8.08], [5.48, 8.12, 9.21], [6.24, 5.6, 9.19], [8.57, 6.31, 10.36], [7.81, 8.85, 10.37], [6.26, 7.03, 11.45], [5.44, 9.56, 11.45], [8.6, 7.78, 12.68], [7.8, 5.24, 12.69], [6.27, 7.03, 13.94], [5.47, 9.56, 13.94], [7.8, 8.85, 15.02], [8.61, 6.32, 15.01], [5.47, 8.12, 16.19], [6.26, 5.6, 16.19], [7.82, 7.41, 17.31], [8.6, 9.93, 17.3], [5.47, 6.66, 18.47], [6.25, 9.19, 18.47], [8.59, 8.48, 19.59], [7.81, 5.95, 19.59], [6.25, 7.74, 20.76], [5.47, 5.22, 20.75], [8.59, 7.02, 21.87], [7.8, 9.54, 21.87], [5.45, 8.82, 23.05], [6.26, 6.3, 23.06], [6.26, 11.34, 2.33], [5.44, 13.87, 2.33], [8.59, 12.07, 3.51], [7.8, 14.59, 3.51], [6.24, 12.79, 4.63], [5.46, 10.26, 4.63], [8.59, 13.51, 5.8], [7.8, 11.0, 5.79], [5.46, 11.71, 6.91], [6.24, 14.23, 6.92], [7.81, 12.44, 8.08], [8.58, 14.97, 8.07], [5.43, 13.17, 9.2], [6.24, 10.65, 9.2], [8.63, 11.36, 10.38], [7.79, 13.87, 10.36], [6.25, 12.08, 11.45], [5.46, 14.61, 11.45], [8.61, 12.8, 12.68], [7.8, 10.28, 12.69], [6.28, 12.07, 13.94], [5.47, 14.61, 13.93], [7.8, 13.88, 15.01], [8.63, 11.36, 14.99], [5.47, 13.17, 16.19], [6.26, 10.64, 16.2], [7.82, 12.45, 17.3], [8.6, 14.98, 17.3], [5.47, 11.71, 18.47], [6.25, 14.24, 18.47], [8.6, 13.52, 19.59], [7.81, 11.0, 19.59], [6.25, 12.79, 20.76], [5.47, 10.26, 20.75], [8.59, 12.07, 21.87], [7.81, 14.59, 21.87], [5.45, 13.87, 23.05], [6.26, 11.35, 23.06], [1.5, 2.08, 11.5]], "top_of_the_easiest_route_A": [[0.76, 2.33, 0.0], [1.58, 4.86, 0.0], [3.11, 3.06, 1.25], [3.92, 0.54, 1.25], [3.11, 3.06, 24.13], [3.92, 0.54, 24.13], [0.76, 7.38, 0.0], [1.58, 9.9, 0.0], [3.11, 8.11, 1.25], [3.92, 5.59, 1.25], [3.11, 8.11, 24.13], [3.92, 5.59, 24.13], [5.45, 7.38, 0.0], [6.26, 9.9, 0.0], [7.79, 8.11, 1.25], [8.6, 5.59, 1.25], [7.79, 8.11, 24.13], [8.6, 5.59, 24.13], [5.45, 12.43, 0.0], [6.26, 14.95, 0.0], [7.79, 13.16, 1.25], [8.6, 10.64, 1.25], [7.79, 13.16, 24.13], [8.6, 10.64, 24.13], [1.59, 1.25, 2.33], [0.77, 3.77, 2.33], [3.92, 1.97, 3.51], [3.13, 4.5, 3.51], [1.57, 2.69, 4.63], [0.8, 0.17, 4.63], [3.92, 3.43, 5.79], [3.14, 0.9, 5.79], [0.81, 1.62, 6.92], [1.58, 4.14, 6.91], [3.14, 2.34, 8.08], [3.93, 4.88, 8.06], [0.8, 3.07, 9.21], [1.59, 0.55, 9.25], [3.97, 1.28, 10.34], [3.15, 3.81, 10.37], [0.77, 4.53, 11.44], [3.97, 2.72, 12.67], [3.23, 0.15, 12.63], [0.77, 4.5, 13.95], [3.07, 3.8, 14.99], [3.86, 1.27, 14.99], [0.78, 3.05, 16.13], [1.55, 0.56, 16.21], [3.1, 2.35, 17.3], [3.88, 4.86, 17.3], [0.76, 1.62, 18.47], [1.54, 4.14, 18.45], [3.89, 3.43, 19.59], [3.11, 0.91, 19.6], [1.55, 2.69, 20.75], [0.77, 0.17, 20.75], [3.9, 1.97, 21.87], [3.11, 4.5, 21.87], [0.76, 3.77, 23.05], [1.58, 1.25, 23.06], [1.58, 6.3, 2.32], [0.77, 8.82, 2.33], [3.92, 7.02, 3.5], [3.13, 9.54, 3.51], [1.57, 7.74, 4.63], [0.8, 5.22, 4.63], [3.92, 8.47, 5.78], [3.14, 5.95, 5.79], [0.8, 6.67, 6.92], [1.58, 9.18, 6.91], [3.15, 7.4, 8.07], [3.92, 9.92, 8.07], [0.8, 8.13, 9.2], [1.59, 5.58, 9.19], [3.95, 6.32, 10.37], [3.15, 8.84, 10.36], [1.6, 7.04, 11.43], [0.86, 9.55, 11.64], [3.94, 7.74, 12.68], [3.11, 5.23, 12.71], [1.5, 7.07, 13.89], [1.12, 11.11, 13.74], [3.07, 8.84, 15.0], [3.89, 6.3, 15.02], [0.76, 8.13, 16.19], [1.55, 5.59, 16.18], [3.1, 7.41, 17.31], [3.88, 9.93, 17.31], [0.76, 6.68, 18.44], [1.55, 9.19, 18.46], [3.89, 8.48, 19.6], [3.1, 5.94, 19.58], [1.55, 7.74, 20.75], [0.77, 5.22, 20.75], [3.9, 7.02, 21.87], [3.11, 9.54, 21.87], [0.76, 8.82, 23.05], [1.58, 6.3, 23.05], [6.27, 6.3, 2.32], [5.45, 8.82, 2.33], [8.6, 7.02, 3.51], [7.81, 9.54, 3.51], [6.26, 7.74, 4.63], [5.48, 5.22, 4.63], [8.61, 8.48, 5.79], [7.83, 5.95, 5.79], [5.49, 6.66, 6.91], [6.27, 9.18, 6.91], [7.84, 7.4, 8.08], [8.61, 9.93, 8.07], [5.49, 8.12, 9.19], [6.29, 5.6, 9.19], [8.64, 6.3, 10.4], [7.83, 8.82, 10.38], [6.29, 7.02, 11.46], [5.5, 9.55, 11.43], [8.61, 7.74, 12.72], [7.84, 5.24, 12.72], [6.24, 7.04, 13.94], [5.44, 9.56, 13.93], [7.78, 8.86, 15.03], [8.49, 6.35, 15.12], [5.41, 8.13, 16.18], [6.22, 5.6, 16.2], [7.77, 7.4, 17.35], [8.57, 9.92, 17.31], [5.44, 6.66, 18.48], [6.22, 9.19, 18.46], [8.58, 8.48, 19.6], [7.79, 5.95, 19.6], [6.23, 7.74, 20.76], [5.45, 5.22, 20.75], [8.58, 7.02, 21.88], [7.79, 9.55, 21.87], [5.44, 8.82, 23.05], [6.26, 6.3, 23.05], [6.27, 11.34, 2.33], [5.45, 13.87, 2.33], [8.6, 12.07, 3.51], [7.81, 14.59, 3.51], [6.26, 12.79, 4.63], [5.48, 10.26, 4.63], [8.61, 13.53, 5.79], [7.82, 11.0, 5.79], [5.48, 11.71, 6.91], [6.27, 14.23, 6.91], [7.84, 12.45, 8.07], [8.62, 14.97, 8.09], [5.5, 13.18, 9.19], [6.29, 10.64, 9.18], [8.62, 11.38, 10.35], [7.83, 13.9, 10.39], [6.28, 12.08, 11.44], [5.49, 14.61, 11.45], [8.6, 12.81, 12.72], [7.79, 10.28, 12.68], [6.27, 12.08, 13.93], [5.46, 14.61, 13.94], [7.79, 13.89, 15.04], [8.61, 11.35, 15.0], [5.46, 13.17, 16.17], [6.2, 10.65, 16.18], [7.78, 12.43, 17.31], [8.56, 14.96, 17.31], [5.44, 11.72, 18.47], [6.23, 14.24, 18.47], [8.57, 13.53, 19.6], [7.79, 11.0, 19.59], [6.24, 12.79, 20.75], [5.45, 10.26, 20.75], [8.58, 12.07, 21.87], [7.79, 14.59, 21.88], [5.44, 13.87, 23.06], [6.26, 11.35, 23.06], [1.63, 2.04, 11.53]]}, "run_times": ["search for forms and paths on the learned potential PET-MAD, 16 runs (95 to 176 atoms): 3 to 3,788 s each on 8 vCPUs (AMD EPYC, Intel Xeon).", "search for forms and paths on the learned potential PET-MAD, 2 runs (175 to 177 atoms): 1,454 to 8,779 s each on 16 vCPUs (AMD EPYC).", "r²SCAN relaxations of forms, paths and saddles in the DFT code, 49 runs (175 to 176 atoms): 216 to 2,242 s each on 16 vCPUs (AMD EPYC, Intel Xeon).", "r²SCAN single point, with a search for lower electronic states, in the DFT code, 3 runs (176 atoms): 1,757 to 3,535 s each on 16 vCPUs (AMD EPYC, Intel Xeon).", "PBEsol stresses of the perfect crystal, for its lattice, in the DFT code (2 atoms): 13 s on 16 vCPUs (AMD EPYC).", "PBEsol single point, with a search for lower electronic states, in the DFT code, 5 runs (175 to 176 atoms): 27 to 41 s each on one H100.", "RPBE stresses of the perfect crystal, for its lattice, in the DFT code (2 atoms): 13 s on 16 vCPUs (AMD EPYC).", "RPBE single point, with a search for lower electronic states, in the DFT code, 6 runs (175 to 176 atoms): 27 to 35 s each on one H100.", "r²SCAN single point, with a search for lower electronic states, in the DFT code, 14 runs (175 atoms): 64 to 87 s each on one H100.", "r²SCAN single point, with a search for lower electronic states, in the DFT code (176 atoms): 61 s on one H200.", "PBEsol single point, with a search for lower electronic states, in the DFT code (176 atoms): 31 s on one H200.", "r²SCAN relaxations of forms, paths and saddles in the DFT code, 18 runs (95 to 96 atoms): 211 to 2,832 s each on 8 vCPUs (AMD EPYC, Intel Xeon).", "r²SCAN single point, with a search for lower electronic states, in the DFT code, 11 runs (95 to 96 atoms): 617 to 3,116 s each on 8 vCPUs (AMD EPYC, Intel Xeon).", "PBEsol single point, with a search for lower electronic states, in the DFT code, 5 runs (95 to 96 atoms): 238 to 910 s each on 8 vCPUs (AMD EPYC, Intel Xeon).", "RPBE single point, with a search for lower electronic states, in the DFT code, 5 runs (95 to 96 atoms): 251 to 1,050 s each on 8 vCPUs (AMD EPYC, Intel Xeon)."]}